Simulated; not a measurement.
{"formula": "Sr5Sn2Te2", "space_group": "Cmce", "property": "band gap", "method": {"name": "HSE06, without phonons or spin–orbit coupling, but for the values that name the coupling", "program": "dft", "known_error": "In our tests on 150 semiconductors to which it gave 1 to 4 eV, HSE06 missed the measured gap by 0.3 eV on average, and was up to about 1 eV too narrow in ionic ones."}, "notes": ["HSE06's band edges were sought on its k-mesh, at points where the ground state's bands lie at or near their edges, and where its own levels pointed to a narrower gap. So a place that symmetry doesn't fix is usually taken from those bands, and is only rough.", "The change that spin–orbit coupling makes to the gap is from HSE06 made self-consistent with it.", "Coordinates of k are in the reciprocal axes of the conventional cell."], "values": {"band_gap_eV": 1.31, "gap_type": "indirect, but nearly direct", "valence_top_at": "zone-boundary point k = (0.5, 0.5, 0.5)", "conduction_bottom_at": "near k = (0, 0.57, 0.42)", "least_direct_gap_eV": 1.33, "least_direct_gap_at": "near k = (0, 0.57, 0.42)", "band_gap_with_spin_orbit_eV": 1.28, "gap_type_with_spin_orbit": "indirect", "least_direct_gap_with_spin_orbit_eV": 1.31}, "structure": {"cell": {"a": 16.917, "b": 8.662, "c": 8.679}, "sites": [["Sr", "4a", 0, 0, 0], ["Sr", "16g", 0.1355, 0.1706, 0.3324], ["Sn", "8f", 0, 0.1219, 0.6219], ["Te", "8d", 0.2048, 0, 0]], "relaxed_in": "r²SCAN+rVV10", "starting_structure": "a guess, made by putting other elements into another crystal's structure, and relaxing or resizing it with learned potentials"}, "ground_state": {"method": "r²SCAN+rVV10", "program": "dft", "energy_above_hull_meV_per_atom": 0, "band_gap_eV": 1.06, "band_gap_with_spin_orbit_eV": 1.03, "magnetic_order": "none"}, "notes_on_the_results": {"notes": ["At their nearest, the two edges' k-points lie 0.20 Å⁻¹ apart."]}, "run_times": {"this_property": ["HSE06 single point with band energies, 2 runs (18 atoms, 36 k-points): 24 s (bands at 1 k-point) and 57 s (bands at 6 k-points) on 32 vCPUs.", "HSE06 single point with band energies (18 atoms, 6 k-points, bands at 2 k-points): 21 s on 16 vCPUs (AMD EPYC).", "HSE06+SOC single point with band energies (18 atoms, 6 k-points, bands at 2 k-points): 2.2 min on 32 vCPUs (Intel Xeon).", "Together these used 2.0 vCPU-hours."]}}